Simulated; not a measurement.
{"property": "wetting of a surface by a metal: the energies of its first pseudomorphic layers", "metal": "Ag", "substrate": "bare TiC(100)", "series": ["Whole layers on bare TiC(100), by the metal", "Whole layers of Ag, by the substrate"], "slab": "The slab was cut from the bulk crystal, with 4 atomic layers. The lowest 2 are held at the bulk's places. Its cell has 8 atoms. ", "method": "Plane-wave PAW DFT, with a dipole correction, a 16×16 k-mesh shifted off Γ and 0.15 eV of Gaussian smearing, from which the energies are extrapolated to none. r²SCAN+rVV10 (cutoff 450 eV) chose the structures. PBEsol (420 eV), rev-vdW-DF2 (420 eV) and RPBE (420 eV) relaxed those again wherever they give a value, with no wider search. All are on r²SCAN+rVV10's lattice. In the DFT code each final energy had a search for lower electronic states with collinear spins, which doesn't try every magnetic order. There is no spin–orbit, zero-point or thermal term, and no vibrations were calculated. The free atom is in each method's lowest state, which needn't be the real atom's.", "search": "Each layer has one atom in the face's smallest cell. It was relaxed from several symmetric places on each of the lowest stacks so far. Each method then relaxed the best again from a shifted start with no symmetry, while the other places may be saddles. The face's smallest cell allows nothing with a longer period, such as a slightly denser or looser layer, a dislocation, a ripple, or an alloy or antiferromagnetic order within a layer, any of which could lie lower. The clean face is unreconstructed too, which favours wetting where the real one reconstructs.", "definitions": "A layer's energy is the best stack's with it less the best without it, for each atom, over the unstrained bulk metal. If the first is negative, a whole layer is lower than large islands on this bare surface, so the metal wets it in equilibrium. If it's positive, this pseudomorphic layer alone doesn't wet.", "known_errors": "This method missed our own mark against measurements. In r²SCAN+rVV10 the first layer's sign gave the observed growth in 29 of 35 pairs, and wrongly said 'wets' in 1 and 'does not wet' in 5, while guessing that metals alone are wetted gets 29. Most of the latter misses are cobalt's. Real growth needn't be in equilibrium, and no nitride or carbide was among those pairs. On twelve of their own faces, metals' layers, which should be zero, were within 0.04 eV of it (about 1% of their cohesive energies). The smallest cell can hold a layer that isn't stable. ", "layers'_energies_over_the_bulk_metal_eV": {"layer 1": {"r²SCAN+rVV10": 0.57, "PBEsol": 0.5, "rev-vdW-DF2": 0.42, "RPBE": 0.4}, "layer 2": {"r²SCAN+rVV10": -0.41, "PBEsol": -0.42, "rev-vdW-DF2": -0.37, "RPBE": -0.35}, "layer 3": {"r²SCAN+rVV10": 0.1, "PBEsol": 0.11, "rev-vdW-DF2": 0.07, "RPBE": 0.03}}, "agreement_on_the_sign": {"layer 1": "all 4 methods agree", "layer 2": "all 4 methods agree", "layer 3": "too close to tell, as a value is within 0.04 eV of zero"}, "first_layer's_change_of_the_surface_energy_J_per_m2": {"r²SCAN+rVV10": 0.98, "PBEsol": 0.87, "rev-vdW-DF2": 0.72, "RPBE": 0.69}, "first_layer's_binding_against_free_atoms_eV": {"r²SCAN+rVV10": 2.6, "PBEsol": 2.58, "rev-vdW-DF2": 2.35, "RPBE": 1.62}, "free_atom's_unpaired_electrons": {"r²SCAN+rVV10": 1.0, "PBEsol": 1.0, "rev-vdW-DF2": 1.0, "RPBE": 1.0}, "bulk_metal_cohesive_energy_eV": {"r²SCAN+rVV10": 3.17, "PBEsol": 3.09, "rev-vdW-DF2": 2.77, "RPBE": 2.02}, "in_r²SCAN+rVV10": {"surface_cell_ang": [[2.542, -1.695], [1.695, 2.542]], "bulk_metal": "fcc, with a = 4.077 Å", "principal_strains_of_the_layers_percent": {"against its own fcc (100)": [6.0, 6.0]}, "clean_slab": {"work_function_eV": 4.52}, "with 1 layer": {"neighbours_beneath_from_the_first_layer_up": ["1 C at 2.26 Å, and straight above C at a depth of 2.26 Å"], "top_layer's_other_places_over_this_one_eV": {"2 C at 2.81 Å and 2 Ti at 2.92 Å": 0.29, "1 Ti at 2.96 Å, and straight above Ti at a depth of 2.96 Å": 0.53}, "bader_charges_from_the_first_layer_up_e": [-0.03], "Hirshfeld_moments_from_the_first_layer_up_muB": [0.0], "top_layer's_d_band_centre_within_-10_to_8_eV_of_the_Fermi_level_eV": -4.1, "work_function_eV": 5.01, "atoms_ang": ["Ti 0.000 0.000 2.000", "C 2.118 0.424 2.000", "C 0.000 0.000 4.160", "Ti 2.118 0.424 4.160", "Ti 0.000 0.000 6.291", "C 2.118 0.424 6.329", "Ti 2.118 0.424 8.405", "C 0.000 0.000 8.491", "Ag 0.000 0.000 10.746"]}, "with 2 layers": {"neighbours_beneath_from_the_first_layer_up": ["1 C at 2.20 Å, and straight above C at a depth of 2.20 Å", "4 Ag at 2.80 Å, and straight above Ti at a depth of 4.07 Å"], "bader_charges_from_the_first_layer_up_e": [0.02, -0.03], "Hirshfeld_moments_from_the_first_layer_up_muB": [0.0, 0.0], "top_layer's_d_band_centre_within_-10_to_8_eV_of_the_Fermi_level_eV": -4.37, "work_function_eV": 3.65, "atoms_ang": ["Ti 0.000 0.000 2.000", "C 2.118 0.424 2.000", "C 0.000 0.000 4.160", "Ti 2.118 0.424 4.160", "Ti 0.000 0.000 6.287", "C 2.118 0.424 6.330", "Ti 2.118 0.424 8.394", "C 0.000 0.000 8.484", "Ag 0.000 0.000 10.688", "Ag 2.118 0.424 12.469"]}, "with 3 layers": {"neighbours_beneath_from_the_first_layer_up": ["1 C at 2.23 Å, and straight above C at a depth of 2.23 Å", "4 Ag at 2.86 Å, and straight above Ti at a depth of 4.18 Å", "2 Ag at 2.83 Å and 2 Ag at 2.84 Å, and straight above Ag at a depth of 3.71 Å"], "bader_charges_from_the_first_layer_up_e": [-0.01, 0.01, -0.02], "Hirshfeld_moments_from_the_first_layer_up_muB": [0.0, 0.0, 0.0], "top_layer's_d_band_centre_within_-10_to_8_eV_of_the_Fermi_level_eV": -4.12, "work_function_eV": 4.4, "atoms_ang": ["Ti 0.000 0.000 2.000", "C 2.118 0.424 2.000", "C 0.000 0.000 4.160", "Ti 2.118 0.424 4.160", "Ti 0.000 0.000 6.292", "C 2.118 0.424 6.327", "Ti 2.118 0.424 8.403", "C 0.000 0.000 8.482", "Ag 0.000 0.000 10.707", "Ag 2.118 0.424 12.580", "Ag 4.237 0.847 14.416"]}}, "run_times": ["r²SCAN+rVV10 relaxation of a clean slab (8 atoms): 42 s on 16 vCPUs (AMD EPYC).", "r²SCAN+rVV10 relaxation of whole layers, with the search for lower states, in the DFT code, 9 runs (9 to 11 atoms): 69 to 261 s each on 8 vCPUs (AMD EPYC).", "r²SCAN+rVV10 relaxation of whole layers from a shifted start, with no symmetry, in the DFT code, 7 runs (9 to 11 atoms): 38 to 74 s each on 8 vCPUs (AMD EPYC).", "PBEsol relaxation of a clean slab (8 atoms): 7 s on 16 vCPUs (AMD EPYC).", "PBEsol relaxation of whole layers, with the search for lower states, in the DFT code, 3 runs (9 to 11 atoms): 32 to 54 s each on 8 vCPUs (AMD EPYC).", "PBEsol relaxation of whole layers from a shifted start, with no symmetry, in the DFT code, 3 runs (9 to 11 atoms): 34 to 52 s each on 8 vCPUs (AMD EPYC).", "rev-vdW-DF2 relaxation of a clean slab (8 atoms): 9 s on 16 vCPUs (AMD EPYC).", "rev-vdW-DF2 relaxation of whole layers, with the search for lower states, in the DFT code, 3 runs (9 to 11 atoms): 43 to 65 s each on 8 vCPUs (AMD EPYC).", "rev-vdW-DF2 relaxation of whole layers from a shifted start, with no symmetry, in the DFT code, 3 runs (9 to 11 atoms): 32 to 39 s each on 8 vCPUs (AMD EPYC).", "RPBE relaxation of a clean slab (8 atoms): 9 s on 16 vCPUs (AMD EPYC).", "RPBE relaxation of whole layers, with the search for lower states, in the DFT code, 3 runs (9 to 11 atoms): 38 to 47 s each on 8 vCPUs (AMD EPYC).", "RPBE relaxation of whole layers from a shifted start, with no symmetry, in the DFT code, 3 runs (9 to 11 atoms): 21 to 43 s each on 8 vCPUs (AMD EPYC).", "r²SCAN+rVV10 single point of a clean slab, with the search for lower states, in the DFT code (8 atoms): 41 s on 16 vCPUs (AMD EPYC).", "r²SCAN+rVV10 states of a free atom in the DFT code (1 atoms): 28 s on 8 vCPUs (AMD EPYC).", "r²SCAN+rVV10 relaxation of a bulk metal in the DFT code (1 atoms): 8 s on 8 vCPUs (AMD EPYC).", "PBEsol single point of a clean slab, with the search for lower states, in the DFT code (8 atoms): 27 s on 16 vCPUs (AMD EPYC).", "PBEsol states of a free atom in the DFT code (1 atoms): 9 s on 8 vCPUs (AMD EPYC).", "PBEsol relaxation of a bulk metal in the DFT code (1 atoms): 8 s on 8 vCPUs (AMD EPYC).", "rev-vdW-DF2 single point of a clean slab, with the search for lower states, in the DFT code (8 atoms): 26 s on 16 vCPUs (AMD EPYC).", "rev-vdW-DF2 states of a free atom in the DFT code (1 atoms): 23 s on 8 vCPUs (AMD EPYC).", "rev-vdW-DF2 relaxation of a bulk metal in the DFT code (1 atoms): 6 s on 8 vCPUs (AMD EPYC).", "RPBE single point of a clean slab, with the search for lower states, in the DFT code (8 atoms): 24 s on 16 vCPUs (AMD EPYC).", "RPBE states of a free atom in the DFT code (1 atoms): 10 s on 8 vCPUs (AMD EPYC).", "RPBE relaxation of a bulk metal in the DFT code (1 atoms): 8 s on 8 vCPUs (AMD EPYC)."]}